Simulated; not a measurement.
{"formula": "AuInCl4", "space_group": "I-4", "property": "band gap", "method": {"name": "HSE06, without phonons or spin–orbit coupling, but for the values that name the coupling", "program": "dft", "known_error": "In our tests on 31 oxides and halides of Zn, Cd, Ga, In, Ge, Sn or Sb, HSE06's gap was nearly always narrower than the measured one, by 0.55 eV on average."}, "notes": ["The change that spin–orbit coupling makes to the gap is from HSE06 made self-consistent with it.", "Coordinates of k are in the reciprocal axes of the conventional cell."], "values": {"band_gap_eV": 2.97, "gap_type": "indirect", "valence_top_at": "zone-boundary point k = (0.5, 0.5, 0)", "conduction_bottom_at": "Γ", "least_direct_gap_eV": 3.01, "least_direct_gap_at": "Γ", "band_gap_with_spin_orbit_eV": 2.69, "least_direct_gap_with_spin_orbit_eV": 2.74}, "structure": {"cell": {"a": 5.472, "c": 10.893}, "sites": [["Au", "2a", 0, 0, 0], ["In", "2c", 0, 0.5, 0.25], ["Cl", "8g", 0.281, 0.2703, 0.1285]], "relaxed_in": "r²SCAN+rVV10", "starting_structure": "a guess, made by putting other elements into a structure that a learned potential had relaxed, and scaling its cell"}, "ground_state": {"method": "r²SCAN+rVV10", "program": "dft", "energy_above_hull_meV_per_atom": 203, "band_gap_eV": 1.94, "band_gap_with_spin_orbit_eV": 1.64, "magnetic_order": "none"}, "run_times": {"this_property": ["HSE06 single point with band energies, 2 runs (6 atoms): 12 s (3×3×3 k-mesh, bands at 2 k-points) and 30 s (75 k-points, bands at 5 k-points) on 16 vCPUs (Intel Xeon).", "HSE06+SOC single point with band energies (6 atoms, 3×3×3 k-mesh, bands at 2 k-points): 59 s on 16 vCPUs (Intel Xeon).", "Together these used 27 vCPU-minutes."]}}